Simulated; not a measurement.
{"reaction": "NbCp(CO)4 + HCOOH → Nb(HCOO)(CO)4 + CpH", "what": "Protolysis in the gas: the HCOO of HCOOH takes the place of Cp on Nb, and that leaves with its H.", "abbreviations": {"CpH": "cyclopentadiene, C5H6", "Cp": "cyclopentadienyl, C5H5", "HCOO": "formate"}, "about": "One reaction of two uncharged molecules in the gas. The first is a precursor for atomic layer or chemical vapour deposition, a fragment of one or the product of its earlier exchanges, and the other a co-reactant, etchant, by-product or radical that it may meet. Such reactions run where doses overlap, and are only analogues of those on a surface. The reaction was listed by rule, so the same pair may react faster in another way, and its molecules may never have been made. Each is taken as a monomer, though some, such as BH3 and many of Al's, dimerise. Formulas show which atoms are joined, and no multiple bonds.", "method": {"program": "PySCF 2.15.1, in Gaussian basis sets with density fitting. Elements beyond Kr have scalar-relativistic core potentials, and lighter ones no relativity.", "search": "The learned potential OrbMol-v2 searched each molecule's shapes, conformers and spins. It sought the path from random guesses with the bonds half made, and by drawing the free molecules together, and followed each saddle down on both sides. Isomers of one complex are taken to interconvert freely.", "structures": "The lowest few forms of each molecule and the lowest path's saddles were relaxed in ωB97X-D3(BJ), in def2-TZVP with def2-SVP on C and H. So were that path's intermediates, and the reactants' complex and the deepest one where the potential binds them by over 34 kJ/mol, in one whole spin. That functional also gave the harmonic vibrations (by finite differences), the dipoles, the Mayer bond orders and the Hirshfeld charges, whose free atoms are spherical, spin-restricted Hartree–Fock ones.", "energies": "Single points on those structures in def2-TZVPD, with no counterpoise correction. ωB97M-V is the main method, and each molecule has the spin that is lowest in it. Open shells are unrestricted, and so is a singlet saddle, pair's complex or molecule with a partly filled d shell, where ωB97X-D3(BJ) finds that lower. Those states were tested for stability only in that functional, from which the others start. The d⁰ molecules of Cr, Ru and Os were tested too, unless a doubt says otherwise, but are taken as open shells only where all four functionals prefer that by 8 kJ/mol or more, since exact exchange favours it. Other singlet molecules are restricted and untested. r²SCAN has no exact exchange, and usually puts barriers too low. Spin–orbit coupling is left out, but for the levels of free O, OH and halogen atoms, which are from separate first-order PBE0 runs in our DFT code.", "thermal_terms": "Ideal gases at 1 bar, of rigid rotors with unscaled harmonic vibrations, each in one conformer. The entropy of modes under about 100 cm⁻¹ is damped by Grimme's formula. All the methods share these terms.", "rates": "Transition-state theory from the free reactants over each saddle, with Eckart's tunnelling. That is in series with their meeting, as hard spheres 5 Å across, and with the products' parting, by detailed balance with such a meeting (or for a single product, with its falling apart at kT/h). They're forward rates, in the limit of high pressure, with any complex in a steady state. An error of 10 kJ/mol changes one eightfold at 300 °C. The shared entropies' error can be tenfold too, and isn't in the spread."}, "known_errors": ["Against measurements on small molecules, ωB97M-V missed three of our five marks. Its reaction enthalpies are off by 7 kJ/mol on average (8%) in 27 cases with no transition metal, which passed, and by 20 (24%) in 14 with one, which missed. Its 16 rates of abstraction are off threefold on average, which passed. Its 12 other rates are off twentyfold, and their changes between like cases by 106%, which missed. The worst are its only two of transition metals: Ti(NMe2)4 with NH3 is ten million times too slow, for no known reason, and Fe(CO)4 with H2, which changes spin, 20,000 times too fast. Its 20 activation energies are off by 7 kJ/mol (42%), which missed. In that order CCSD(T), which lacks that Ti case, is off by 6%, 16%, elevenfold, eightfold and 21%. Four more cases have no calculated rate. Nearly all the rates are of silanes and germanes, and none is of Mo, W, Ru, Rh or Ir, nor of an exchange between centres, a silylation, an addition to an oxo or a transfer of O.", "In 47 random cases with a rate, most of them small, a separate search from other random starts gave one over ten times higher in 1 (2%), by 300,000 times, and over ten times lower in 2.", "DFT refines only the potential's lowest saddle for a stage, unless that fails. "], "molecules": {"NbCp(CO)4": {"spin": "singlet", "reacting_bonds": ["Nb–C 2.38 Å, order 0.40; summed over that group's 5 donor atoms, 1.92"], "charges_e": ["Nb +0.33"], "dipole_D": 3.51, "symmetry_number": 1}, "HCOOH": {"spin": "singlet", "reacting_bonds": ["H–O 0.97 Å, order 0.95"], "dipole_D": 1.52, "symmetry_number": 1}, "Nb(HCOO)(CO)4": {"spin": "singlet", "reacting_bonds": ["Nb–O 2.22 Å, order 0.43; summed over that group's 2 donor atoms, 0.86"], "charges_e": ["Nb +0.49"], "dipole_D": 2.11, "symmetry_number": 2}, "CpH": {"spin": "singlet", "reacting_bonds": ["H–C 1.11 Å, order 0.92"], "dipole_D": 0.49, "symmetry_number": 2}}, "reaction_enthalpy_at_298_K_kJ_mol": {"ωB97M-V": 93.5, "PW6B95-D3(BJ)": 100.6, "PBE0-D3(BJ)": 96.9, "r²SCAN-D4": 80.3, "range": "20.3 kJ/mol, 22% of their mean size", "signs": "agree"}, "of_which_zero_point_kJ_mol": -4.7, "reaction_entropy_at_298_K_J_mol_K": 4.8, "ωB97M-V_reaction_free_energy_at_1_bar_kJ_mol": {"100 °C": 91.6, "200 °C": 91.0, "300 °C": 90.4, "400 °C": 89.7}, "paths": [{"whole_spin": "singlet", "tries": 216, "path": "The lowest found. A lower one may exist.", "stages": [{"saddle_between": "the reactants' complex and the products' complex, by descents in DFT", "imaginary_mode_cm-1": "1388i", "enthalpy_over_the_free_reactants_at_298_K_kJ_mol": {"ωB97M-V": 155.0, "PW6B95-D3(BJ)": 150.0, "PBE0-D3(BJ)": 139.7, "r²SCAN-D4": 119.7, "range": "35.3 kJ/mol, 25% of their mean size", "signs": "agree"}, "of_which_zero_point_kJ_mol": -11.5, "entropy_at_298_K_J_mol_K": -176.5, "parting": ["Nb–C 2.50 Å, order 0.32; summed over that group's 5 donor atoms, 1.02", "H–O 1.29 Å, order 0.38"], "forming": ["Nb–O 2.35 Å, order 0.29; summed over that group's 2 donor atoms, 0.35", "H–C 1.36 Å, order 0.49"], "charge_on_the_first_reactants_atoms_e": 0.14, "structure_Å": "Nb 0.00 0.00 0.00; C -1.29 1.31 1.87; H -2.28 0.89 2.09; C -0.12 1.19 2.73; H -0.24 1.12 3.82; C 0.89 2.04 2.14; H 1.90 2.18 2.53; C 0.41 2.55 0.94; H 0.95 3.21 0.26; C -0.98 2.16 0.81; H -1.66 2.51 0.04; C 1.30 -1.15 -1.20; O 1.96 -1.77 -1.89; C -0.11 0.69 -1.92; O -0.18 1.10 -2.99; C -0.61 -1.98 0.05; O -0.96 -3.06 0.08; C -1.94 -0.12 -0.70; O -3.02 -0.20 -1.08; O 2.07 -0.24 1.09; C 2.10 -0.95 2.11; H 3.05 -1.45 2.39; O 1.10 -1.13 2.88; H 0.41 -0.06 2.74"}]}], "rates": {"°C": [100, 200, 300, 400], "log10_rate_constant_cm3_per_molecule_and_s": {"ωB97M-V": [-36.7, -32.3, -29.3, -27.1], "PW6B95-D3(BJ)": [-36.1, -31.7, -28.8, -26.7], "PBE0-D3(BJ)": [-34.6, -30.6, -27.9, -25.9], "r²SCAN-D4": [-31.8, -28.4, -26.1, -24.4], "range": [4.9, 3.9, 3.2, 2.7]}, "ωB97M-V_log10_chance_per_collision": [-27.3, -22.9, -19.9, -17.8], "ωB97M-V_limited_at_300_°C_by": "a saddle", "ωB97M-V_tunnelling_factor_at_the_highest_saddle": [4.3, 2.3, 1.7, 1.5]}, "run_times": ["search over shapes, conformers and spins, with the learned potential OrbMol-v2, 4 runs (5 to 19 atoms): 20 to 200 s each on 4 vCPUs (AMD EPYC).", "ωB97X-D3(BJ) relaxations and vibrations, and single points in four functionals, in PySCF, 2 runs (13 to 19 atoms): 3,689 to 4,297 s each on 16 vCPUs (AMD EPYC).", "ωB97X-D3(BJ) relaxations and vibrations, and single points in four functionals, in PySCF, 2 runs (5 to 11 atoms): 63 to 154 s each on 4 vCPUs (AMD EPYC).", "search for a reaction's path, with the learned potential OrbMol-v2, 3 runs (24 atoms): 1,115 to 1,687 s each on 16 vCPUs (AMD EPYC).", "ωB97X-D3(BJ) saddle search and vibrations, and single points in four functionals, in PySCF (24 atoms): 12,106 s on 16 vCPUs (Intel Xeon).", "ωB97X-D3(BJ) relaxation of a complex, its vibrations, and single points in four functionals, in PySCF (24 atoms): 5,437 s on 16 vCPUs (AMD EPYC)."]}